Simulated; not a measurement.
{"series": "Wet etching of WO₂(OH)–OWO₂OH by H₃PO₄", "what_changes": "the number of explicit waters", "about": "These values are gathered from the members' own records, and the series may have further members that aren't given here. A pair of members is compared in the methods that have both. The methods disagree on it if two put it in opposite orders, each by more than any stated margin, and it's otherwise too close to tell if one is within that margin. Signs are counted likewise. A percentage is null where the mean size is within the margin. Agreement between methods doesn't show that they're right.", "quantities": [{"quantity": "the free-energy barrier at 25 °C, in kJ/mol, as the largest rise from the separate reactants, their complex or an intermediate", "methods_and_checks": ["Each cluster is a free molecule, whose name gives the bond that breaks after a dash, or as atoms 1 and 2 of its SMILES, and one step's rate isn't a film's etch rate. The functionals' values are def2-TZVPD single points by PySCF 2.15.1, in SMD water unless another continuum is named, on B3LYP-D4's structures, which a learned potential proposed, and with B3LYP-D4's vibrations. Any CCSD(T) is Psi4 1.11's DLPNO, with MP2's correction to the basis limit and ωB97M-V's solvation. The separate reactants are the cluster alone, and the etchant with its waters, each at 1 mol/L but for water, which is pure. Every method's barrier is along the path whose top is the lowest found by ωB97M-V, though it may start from a minimum beside that path, and every method's highest free energy is on that same path, which needn't be the lowest by the other methods. These calculations missed their check against measurements. ωB97M-V's barriers are 13 kJ/mol (17%) off on average for molecules in water, and order 49 of 53 clearly different pairs rightly, but its differences are about as far off as the measured ones are large. Against films' etch rates it's 27 kJ/mol (30%) off for Si, Ge and their compounds, and 44 (54%) too low for metals' oxides. It orders only 24 of 35 clear pairs of films rightly, and wrongly makes nitride faster than silica in dilute HF, and Ge slower than Si in H₂O₂.", "A metal starts with at most four neighbours here, fewer than it has in many solids, and so may react far more easily than its film. Its levels include its uptake of water, which is taken to be fast, so they aren't like for like with a nonmetal's. It can take up only the case's own few waters, which it shares with any second metal, so it may still have too few."], "members": [{"member": "no further water molecules", "note": "Binding first. Its record lists a doubt.", "ωB97M-V": 31.7, "PBE0-D3(BJ)": 24.9, "r²SCAN-D4": 30.1, "LC-ωPBE-D3(BJ)": 31.2, "ωB97M-V in C-PCM": 63.0}, {"member": "1 further water molecule", "note": "Binding first.", "ωB97M-V": 34.5, "PBE0-D3(BJ)": 35.5, "r²SCAN-D4": 35.5, "LC-ωPBE-D3(BJ)": 38.3, "ωB97M-V in C-PCM": 51.3}, {"member": "2 further water molecules", "note": "Binding first.", "ωB97M-V": 36.5, "PBE0-D3(BJ)": 25.0, "r²SCAN-D4": 32.5, "LC-ωPBE-D3(BJ)": 36.4, "ωB97M-V in C-PCM": 64.3}, {"member": "3 further water molecules", "note": "Binding first.", "ωB97M-V": 50.1, "PBE0-D3(BJ)": 45.9, "r²SCAN-D4": 48.9, "LC-ωPBE-D3(BJ)": 50.9, "ωB97M-V in C-PCM": 72.1}, {"member": "4 further water molecules", "note": "Binding first. Its record lists a doubt.", "ωB97M-V": 51.8, "PBE0-D3(BJ)": 43.1, "r²SCAN-D4": 46.7, "LC-ωPBE-D3(BJ)": 44.3, "ωB97M-V in C-PCM": 85.0}, {"member": "6 further water molecules", "note": "Binding first. Its record lists a doubt.", "ωB97M-V": 39.2, "PBE0-D3(BJ)": 37.3, "r²SCAN-D4": 39.1, "LC-ωPBE-D3(BJ)": 38.7, "ωB97M-V in C-PCM": 65.1}], "agreement": {"margin": 4.0, "all methods": {"on_each_member's_sign": {"agree": 6, "disagree": 0}, "on_each_pair's_order": {"agree": 8, "disagree": 3, "too_close_to_tell": 4}}, "PBE0-D3(BJ) against ωB97M-V": {"on_each_member's_sign": {"agree": 6, "disagree": 0}, "on_each_pair's_order": {"agree": 9, "disagree": 0, "too_close_to_tell": 6}, "mean_difference": -5.35, "mean_absolute_difference_as_percent_of_the_mean_size": 14.0, "mean_absolute_difference_in_changes_between_members_as_percent_of_their_mean_size": 57.0}, "r²SCAN-D4 against ωB97M-V": {"on_each_member's_sign": {"agree": 6, "disagree": 0}, "on_each_pair's_order": {"agree": 9, "disagree": 0, "too_close_to_tell": 6}, "mean_difference": -1.83, "mean_absolute_difference_as_percent_of_the_mean_size": 5.3, "mean_absolute_difference_in_changes_between_members_as_percent_of_their_mean_size": 28.4}, "LC-ωPBE-D3(BJ) against ωB97M-V": {"on_each_member's_sign": {"agree": 6, "disagree": 0}, "on_each_pair's_order": {"agree": 10, "disagree": 0, "too_close_to_tell": 5}, "mean_difference": -0.667, "mean_absolute_difference_as_percent_of_the_mean_size": 5.4, "mean_absolute_difference_in_changes_between_members_as_percent_of_their_mean_size": 40.5}, "ωB97M-V in C-PCM against ωB97M-V": {"on_each_member's_sign": {"agree": 6, "disagree": 0}, "on_each_pair's_order": {"agree": 9, "disagree": 0, "too_close_to_tell": 6}, "mean_difference": 26.2, "mean_absolute_difference_as_percent_of_the_mean_size": 64.4, "mean_absolute_difference_in_changes_between_members_as_percent_of_their_mean_size": 74.5}}}, {"quantity": "the path's highest free energy above the separate reactants at 25 °C, in kJ/mol", "methods_and_checks": ["Each cluster is a free molecule, whose name gives the bond that breaks after a dash, or as atoms 1 and 2 of its SMILES, and one step's rate isn't a film's etch rate. The functionals' values are def2-TZVPD single points by PySCF 2.15.1, in SMD water unless another continuum is named, on B3LYP-D4's structures, which a learned potential proposed, and with B3LYP-D4's vibrations. Any CCSD(T) is Psi4 1.11's DLPNO, with MP2's correction to the basis limit and ωB97M-V's solvation. The separate reactants are the cluster alone, and the etchant with its waters, each at 1 mol/L but for water, which is pure. Every method's barrier is along the path whose top is the lowest found by ωB97M-V, though it may start from a minimum beside that path, and every method's highest free energy is on that same path, which needn't be the lowest by the other methods. These calculations missed their check against measurements. ωB97M-V's barriers are 13 kJ/mol (17%) off on average for molecules in water, and order 49 of 53 clearly different pairs rightly, but its differences are about as far off as the measured ones are large. Against films' etch rates it's 27 kJ/mol (30%) off for Si, Ge and their compounds, and 44 (54%) too low for metals' oxides. It orders only 24 of 35 clear pairs of films rightly, and wrongly makes nitride faster than silica in dilute HF, and Ge slower than Si in H₂O₂.", "A metal starts with at most four neighbours here, fewer than it has in many solids, and so may react far more easily than its film. Its levels include its uptake of water, which is taken to be fast, so they aren't like for like with a nonmetal's. It can take up only the case's own few waters, which it shares with any second metal, so it may still have too few."], "members": [{"member": "no further water molecules", "ωB97M-V": 14.2, "PBE0-D3(BJ)": 3.4, "r²SCAN-D4": 6.8, "LC-ωPBE-D3(BJ)": 7.4, "ωB97M-V in C-PCM": 27.3}, {"member": "1 further water molecule", "ωB97M-V": 5.7, "PBE0-D3(BJ)": 7.4, "r²SCAN-D4": -3.2, "LC-ωPBE-D3(BJ)": 3.3, "ωB97M-V in C-PCM": -0.5}, {"member": "2 further water molecules", "ωB97M-V": 1.6, "PBE0-D3(BJ)": 1.0, "r²SCAN-D4": -5.8, "LC-ωPBE-D3(BJ)": -1.4, "ωB97M-V in C-PCM": -11.8}, {"member": "3 further water molecules", "ωB97M-V": -0.8, "PBE0-D3(BJ)": 13.2, "r²SCAN-D4": -2.2, "LC-ωPBE-D3(BJ)": -4.7, "ωB97M-V in C-PCM": -18.5}, {"member": "4 further water molecules", "ωB97M-V": -3.3, "PBE0-D3(BJ)": 4.4, "r²SCAN-D4": -13.6, "LC-ωPBE-D3(BJ)": -14.7, "ωB97M-V in C-PCM": -14.3}, {"member": "6 further water molecules", "ωB97M-V": -22.0, "PBE0-D3(BJ)": -3.3, "r²SCAN-D4": -21.7, "LC-ωPBE-D3(BJ)": -27.5, "ωB97M-V in C-PCM": -44.2}], "agreement": {"margin": 4.0, "all methods": {"on_each_member's_sign": {"agree": 0, "disagree": 2, "too_close_to_tell": 4}, "on_each_pair's_order": {"agree": 5, "disagree": 4, "too_close_to_tell": 6}}, "PBE0-D3(BJ) against ωB97M-V": {"on_each_member's_sign": {"agree": 1, "disagree": 0, "too_close_to_tell": 5}, "on_each_pair's_order": {"agree": 6, "disagree": 2, "too_close_to_tell": 7}, "mean_difference": 5.12, "mean_absolute_difference_as_percent_of_the_mean_size": 112.4, "mean_absolute_difference_in_changes_between_members_as_percent_of_their_mean_size": 93.8}, "r²SCAN-D4 against ωB97M-V": {"on_each_member's_sign": {"agree": 2, "disagree": 0, "too_close_to_tell": 4}, "on_each_pair's_order": {"agree": 11, "disagree": 0, "too_close_to_tell": 4}, "mean_difference": -5.85, "mean_absolute_difference_as_percent_of_the_mean_size": 75.0, "mean_absolute_difference_in_changes_between_members_as_percent_of_their_mean_size": 35.9}, "LC-ωPBE-D3(BJ) against ωB97M-V": {"on_each_member's_sign": {"agree": 2, "disagree": 0, "too_close_to_tell": 4}, "on_each_pair's_order": {"agree": 13, "disagree": 0, "too_close_to_tell": 2}, "mean_difference": -5.5, "mean_absolute_difference_as_percent_of_the_mean_size": 69.3, "mean_absolute_difference_in_changes_between_members_as_percent_of_their_mean_size": 27.6}, "ωB97M-V in C-PCM against ωB97M-V": {"on_each_member's_sign": {"agree": 2, "disagree": 0, "too_close_to_tell": 4}, "on_each_pair's_order": {"agree": 12, "disagree": 0, "too_close_to_tell": 3}, "mean_difference": -9.57, "mean_absolute_difference_as_percent_of_the_mean_size": 175.6, "mean_absolute_difference_in_changes_between_members_as_percent_of_their_mean_size": 101.4}}}]}